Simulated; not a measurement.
{"series": "Adsorption of compounds of Ru on a free monolayer of MoS₂", "what_changes": "the ligands", "about": "These values are gathered from the members' own records, and the series may have further members that aren't given here. A pair of members is compared in the methods that have both. The methods disagree on it if two put it in opposite orders, each by more than any stated margin, and it's otherwise too close to tell if one is within that margin. Signs are counted likewise. A percentage is null where the mean size is within the margin. Agreement between methods doesn't show that they're right.", "quantities": [{"quantity": "adsorption energy, in eV", "methods_and_checks": ["Plane-wave PAW DFT, with one adsorbate in a periodic slab's cell. A learned potential proposed the poses, r²SCAN+rVV10 relaxed the best, and the other functionals took its lowest structure, which they relaxed again on metals and left as it was elsewhere, so another form may be lower in them. Each value is for the lowest structure found in which the adsorbate stays whole, counted from the clean slab and the free adsorbate, and is negative for binding. A member that reacted in every start, or in effect in its lowest structure, is missing. Reactions weren't searched for and no barrier was calculated, so a member with no remark on a lower product may be only metastable too. Members can also differ in their cell, as each one's coverage shows, and unlike surfaces in their slab's thickness and in how fully they're ended."], "members": [{"member": "RuO4", "note": "0.7 per nm²; no bond to the surface; its class is unchecked against measurements", "r²SCAN+rVV10": -0.39, "rev-vdW-DF2": -0.33, "RPBE-D3": -0.44, "HSE06-D3": -0.54, "ωB97M-V": -0.39}, {"member": "RuCp2", "note": "0.7 per nm²; no bond to the surface; its class is unchecked against measurements", "r²SCAN+rVV10": -0.47, "rev-vdW-DF2": -0.44, "RPBE-D3": -0.46, "HSE06-D3": -0.63, "ωB97M-V": -0.57}, {"member": "Ru(EtCp)2", "note": "0.7 per nm²; no bond to the surface; its class is unchecked against measurements", "r²SCAN+rVV10": -0.71, "rev-vdW-DF2": -0.71, "RPBE-D3": -0.8, "HSE06-D3": -1.04, "ωB97M-V": -0.87}], "agreement": {"margin": 0.05, "all methods": {"on_each_member's_sign": {"agree": 3, "disagree": 0}, "on_each_pair's_order": {"agree": 2, "disagree": 0, "too_close_to_tell": 1}}, "rev-vdW-DF2 against r²SCAN+rVV10": {"on_each_member's_sign": {"agree": 3, "disagree": 0}, "on_each_pair's_order": {"agree": 3, "disagree": 0}, "mean_difference": 0.03, "mean_absolute_difference_as_percent_of_the_mean_size": 5.7, "mean_absolute_difference_in_changes_between_members_as_percent_of_their_mean_size": 18.8}, "RPBE-D3 against r²SCAN+rVV10": {"on_each_member's_sign": {"agree": 3, "disagree": 0}, "on_each_pair's_order": {"agree": 2, "disagree": 0, "too_close_to_tell": 1}, "mean_difference": -0.0433, "mean_absolute_difference_as_percent_of_the_mean_size": 9.6, "mean_absolute_difference_in_changes_between_members_as_percent_of_their_mean_size": 31.3}, "HSE06-D3 against r²SCAN+rVV10": {"on_each_member's_sign": {"agree": 3, "disagree": 0}, "on_each_pair's_order": {"agree": 3, "disagree": 0}, "mean_difference": -0.213, "mean_absolute_difference_as_percent_of_the_mean_size": 40.8, "mean_absolute_difference_in_changes_between_members_as_percent_of_their_mean_size": 56.3}, "ωB97M-V against r²SCAN+rVV10": {"on_each_member's_sign": {"agree": 3, "disagree": 0}, "on_each_pair's_order": {"agree": 3, "disagree": 0}, "mean_difference": -0.0867, "mean_absolute_difference_as_percent_of_the_mean_size": 16.6, "mean_absolute_difference_in_changes_between_members_as_percent_of_their_mean_size": 50.0}}}]}